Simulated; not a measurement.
{"material": "amorphous Al₄₇Si₃₈Sr₁₅ oxynitride with 37% N", "family": "silicate, aluminate and oxynitride glasses", "design": {"Al": 47, "Mg": 0, "Sr": 15, "La": 0, "Y": 0, "Sc": 0, "Ta": 0, "Ti": 0, "nitrogen": 37}, "nominal_atomic_percent": {"Al": 19.89, "Si": 16.08, "Sr": 6.35, "O": 36.34, "N": 21.34}, "method": "One small cell of this glass, which a learned potential quenched from the melt. r²SCAN in the DFT code relaxed the atoms without spin, in a cell whose volume the potential had set, and HSE06 was run on the result. A gap lies between a cell's highest filled and lowest empty levels at Γ, so tail and defect states count. The formation energy is from the elements' crystals and O₂ and N₂ molecules, with no correction. The quench is many orders of magnitude faster than any real melt's, and the glass has no hydrogen or pores, so a deposited film may be denser or lighter. This composition may crystallise, unmix or lose nitrogen when it is really melted.", "check_against_measurements": "None of these values has been checked against measurements.", "atoms_in_the_cell": {"Al": 17, "N": 17, "O": 29, "Si": 12, "Sr": 5}, "shows_crystalline_order": false, "formation_energy_ev_per_atom": -2.351, "r2scan_gap_ev": 3.583, "hse06_gap_ev": 4.462, "relaxation": {"converged": true, "steps": 7, "energy_change_ev": -0.11, "largest_force_left_ev_per_angstrom": 0.059}, "structure_from_the_learned_potential": {"cubic_cell_side_angstrom": 10.034, "positions_angstrom": {"Al": [[4.145, 8.966, 0.233], [4.065, 6.006, 4.803], [7.189, 4.128, 0.293], [2.862, 3.208, 6.182], [8.874, 3.333, 2.9], [9.791, 2.787, 7.347], [2.135, 0.252, 4.926], [6.666, 5.638, 3.495], [3.383, 6.636, 7.983], [6.823, 8.462, 4.274], [7.479, 2.929, 5.395], [4.607, 2.977, 3.637], [5.105, 1.06, 6.317], [4.358, 2.31, 0.901], [7.992, 5.175, 7.513], [1.119, 5.54, 6.52], [2.048, 2.518, 3.063]], "N": [[2.631, 8.524, 4.665], [0.617, 8.263, 2.809], [8.147, 7.062, 3.57], [0.476, 6.421, 5.02], [7.455, 0.577, 0.135], [5.782, 3.045, 9.608], [4.62, 0.68, 0.047], [8.104, 4.524, 4.236], [0.202, 0.46, 0.908], [7.522, 5.716, 9.248], [3.417, 0.251, 6.357], [8.491, 3.073, 1.07], [3.405, 3.24, 2.133], [6.711, 9.692, 2.842], [5.857, 1.929, 4.846], [8.246, 7.966, 1.009], [5.831, 8.079, 0.513]], "O": [[9.676, 2.159, 8.979], [3.49, 8.097, 8.901], [2.543, 9.078, 1.097], [5.721, 2.194, 2.33], [8.049, 6.458, 6.281], [2.786, 6.275, 3.528], [9.741, 4.585, 7.28], [8.722, 1.793, 6.31], [7.181, 3.794, 6.901], [0.513, 0.303, 5.421], [9.348, 9.45, 7.632], [5.5, 9.135, 5.532], [6.577, 5.497, 1.581], [8.092, 1.953, 3.696], [2.771, 4.946, 5.928], [3.015, 2.459, 4.605], [5.07, 4.668, 3.997], [5.62, 6.989, 4.126], [1.457, 2.632, 6.989], [9.979, 6.095, 1.416], [1.648, 6.32, 8.001], [6.116, 0.808, 7.767], [4.083, 7.141, 6.383], [4.315, 5.27, 8.643], [1.868, 0.72, 3.126], [7.967, 9.362, 5.418], [0.565, 3.328, 2.908], [3.177, 3.069, 9.498], [4.329, 2.88, 7.145]], "Si": [[7.037, 6.79, 0.469], [1.259, 9.692, 1.965], [9.16, 0.132, 6.17], [8.992, 1.504, 0.349], [6.622, 1.272, 3.393], [1.59, 7.352, 3.995], [7.039, 9.244, 1.207], [8.825, 6.09, 4.838], [4.45, 3.642, 8.62], [9.29, 7.312, 2.25], [3.902, 8.729, 5.761], [6.057, 1.249, 9.346]], "Sr": [[0.785, 4.107, 0.416], [3.97, 5.724, 1.531], [0.375, 8.009, 9.398], [2.188, 0.907, 8.607], [6.999, 8.475, 7.59]]}}, "structure_relaxed_by_dft": {"cubic_cell_side_angstrom": 10.034, "positions_angstrom": {"Al": [[4.131, 8.964, 0.225], [4.068, 6.012, 4.786], [7.205, 4.13, 0.283], [2.848, 3.216, 6.196], [8.878, 3.34, 2.918], [9.782, 2.782, 7.353], [2.154, 0.248, 4.938], [6.67, 5.64, 3.492], [3.388, 6.631, 7.972], [6.817, 8.47, 4.253], [7.472, 2.926, 5.392], [4.608, 2.959, 3.656], [5.117, 1.056, 6.319], [4.363, 2.311, 0.928], [7.972, 5.166, 7.484], [1.112, 5.546, 6.512], [2.043, 2.514, 3.098]], "N": [[2.633, 8.514, 4.685], [0.629, 8.258, 2.788], [8.139, 7.064, 3.563], [0.471, 6.42, 5.009], [7.447, 0.59, 0.141], [5.791, 3.037, 9.612], [4.595, 0.687, 0.029], [8.096, 4.528, 4.248], [0.218, 0.5, 0.911], [7.514, 5.725, 9.223], [3.442, 0.231, 6.381], [8.508, 3.085, 1.084], [3.399, 3.236, 2.161], [6.696, 9.7, 2.822], [5.857, 1.919, 4.842], [8.256, 7.973, 1.004], [5.834, 8.088, 0.5]], "O": [[9.648, 2.171, 8.982], [3.478, 8.078, 8.908], [2.526, 9.111, 1.07], [5.711, 2.199, 2.341], [8.025, 6.458, 6.263], [2.774, 6.276, 3.521], [9.724, 4.584, 7.239], [8.727, 1.791, 6.301], [7.156, 3.785, 6.9], [0.538, 0.304, 5.437], [9.331, 9.442, 7.613], [5.52, 9.116, 5.525], [6.58, 5.504, 1.563], [8.089, 1.952, 3.69], [2.771, 4.951, 5.929], [3.016, 2.436, 4.637], [5.062, 4.663, 3.993], [5.602, 6.986, 4.072], [1.457, 2.65, 7.023], [9.95, 6.055, 1.456], [1.644, 6.35, 7.977], [6.126, 0.804, 7.768], [4.106, 7.131, 6.378], [4.303, 5.262, 8.652], [1.899, 0.709, 3.128], [7.997, 9.354, 5.387], [0.568, 3.33, 2.936], [3.187, 3.072, 9.533], [4.308, 2.883, 7.165]], "Si": [[7.045, 6.802, 0.451], [1.255, 9.701, 1.967], [9.172, 0.132, 6.152], [8.983, 1.514, 0.349], [6.625, 1.275, 3.379], [1.584, 7.365, 3.994], [7.035, 9.251, 1.198], [8.825, 6.102, 4.829], [4.445, 3.638, 8.636], [9.291, 7.31, 2.252], [3.918, 8.722, 5.762], [6.047, 1.242, 9.344]], "Sr": [[0.809, 4.081, 0.501], [3.977, 5.667, 1.594], [0.377, 8.035, 9.356], [2.222, 0.914, 8.618], [7.031, 8.484, 7.543]]}}, "run_times": ["a learned potential's quench at 7 K/ps in LAMMPS, 4 melts to a run, 4 runs (399 to 402 atoms): 7,477 to 7,566 s each on 4 vCPUs (AMD EPYC).", "a learned potential's quench of 6 small cells in LAMMPS (78 atoms): 417 s on 4 vCPUs (AMD EPYC).", "r²SCAN relaxation, 6 runs (78 to 80 atoms): 15 to 51 s each on 16 vCPUs (AMD EPYC, Intel Xeon).", "r²SCAN single point, 6 runs (78 to 80 atoms): 6 to 12 s each on 16 vCPUs (AMD EPYC, Intel Xeon).", "HSE06 single point, 6 runs (78 to 80 atoms): 12 to 21 s each on 16 vCPUs (AMD EPYC, Intel Xeon)."]}